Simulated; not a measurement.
{"formula": "CmSCl", "space_group": "P2_1/c", "property": "effective masses", "method": {"name": "r²SCAN+rVV10 without spin–orbit coupling or phonons, as the bare bands' conductivity masses, averaged over each edge's carriers at 300 K", "program": "The DFT code and BoltzTraP2 26.3.1", "known_error": "We have no test on magnets or on bands as narrow as its electrons', whose masses depend strongly on the functional, and whose real carriers often hop as small polarons."}, "notes": ["A carrier's mass is the harmonic mean over directions.", "The distance to the next band is the least at one k-point, among the states within 0.1 eV of the edge.", "The moments are held in their order, which a real crystal may have lost at 300 K. Another order, even of nearly the same energy, can halve or double a heavy mass.", "Values are capped at 50 mₑ. A heavier mass is only rough, and the interpolation's noise can make it far too light.", "In reality an actinide's 5f bands are much changed by spin–orbit coupling and by correlation, which are left out, so the figures for any edge that is made of them are only a rough guide.", "Coordinates of k are in the reciprocal axes of the conventional cell.", "The remaining notes are on the crystal's structure and ground state.", "Nearly all the compounds of Cm from which the hull is built are copies of like elements' compounds, so a missing competing phase is likelier than usual.", "The gap in r²SCAN+rVV10 is typically 20 to 30% too narrow, by our tests.", "With spin–orbit coupling a gap in r²SCAN+rVV10 is usually too narrow, so it needn't be nearer the real one than the gap without.", "r²SCAN+rVV10 can choose the wrong magnetic order, or give one to a crystal that really has none."], "caution": "Some of these results are doubtful; see the notes after them.", "values": {"electron_mass_mₑ": 6.8, "electron_masses_by_direction_mₑ": {"along c": 3.7, "normal to the bc plane": 10, "along b": 13}, "electron_density_of_states_mass_mₑ": 5.9, "effective_density_of_conduction_states_at_300_K_per_cm3": 3.6e+20, "conduction_bottom_at": "zone-boundary point k = (0, 0.5, 0)", "distance_to_the_next_conduction_band_of_its_spin_eV": 0.0, "hole_mass_mₑ": 1.1, "hole_masses_by_direction_mₑ": {"along c": 0.39, "along b": 3.8, "normal to the bc plane": "over 50"}, "hole_density_of_states_mass_mₑ": 3.1, "effective_density_of_valence_states_at_300_K_per_cm3": 1.4e+20, "valence_top_at": "zone-boundary point k = (0, 0.5, 0)", "distance_to_the_next_valence_band_of_its_spin_eV": 0.06}, "structure": {"cell": {"a": 6.728, "b": 6.82, "c": 6.863, "beta": 100.38}, "sites": [["Cm", "4e", 0.1899, 0.0432, 0.292], ["S", "4e", 0.063, 0.742, 0.511], ["Cl", "4e", 0.4307, 0.1494, 0.6771]], "relaxed_in": "r²SCAN+rVV10", "starting_structure": "a guess, made by putting other elements into another crystal's structure, with its cell estimated from like compounds, by learned potentials and a fit to DFT's volumes"}, "ground_state": {"method": "r²SCAN+rVV10", "program": "dft", "energy_above_hull_meV_per_atom": 7, "magnetic_order": "antiferromagnetic"}, "notes_on_the_results": {"notes": ["Holes, whose edge lies at the zone-boundary point k = (0, 0.5, 0): 0.39 mₑ along c, 3.84 along b and 120 normal to the bc plane, with a harmonic mean of 1.05. Their density-of-states mass, with all bands and valleys, is 3.09 mₑ. At the edge's own wavevector, the next band of its spin lies 0.07 eV lower. Among the states within 0.1 eV of the edge, that vertical distance falls to about 0.06 eV.", "HSE06 puts the conduction bottom at zone-boundary point k = (0.5, 0, 0), so the electrons' masses may differ from these."]}, "run_times": {"this_property": ["r²SCAN+rVV10 single point with band energies, 5 runs (12 atoms, 126 k-points, spin-polarised): from 1.8 min (bands at 260 k-points) to 2.6 min (bands at 320 k-points) on 16 vCPUs, summing to 11 min.", "BoltzTraP2, band interpolation and Boltzmann transport (12 atoms, 34 bands, 566 irreducible k-points): 16 s on 4 vCPUs (Intel Xeon).", "Together these used 2.9 vCPU-hours."]}}